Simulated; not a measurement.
{"material": "Pm-3m PrHg(110) on F-43m SiGe(110)", "family": "metals on semiconductors and insulators", "design": {"substrate": "SiGe", "film": "PrHg", "fit": 1}, "method": "One abrupt interface between two stoichiometric slabs in vacuum, at 0 K, with the film strained to the substrate. Indices are on the axes of each space group's standard setting. Each crystal was relaxed beforehand in r²SCAN+rVV10 in VASP. The learned potential PET-MAD ranked its faces and endings, and with D3 chose the arrangement, and but for magnetic metals and some other magnets set the film's thinning and inner displacements and each slab's far face, which DFT holds as they are. r²SCAN+rVV10 in our DFT code (PAW, 480 eV, dipole correction) relaxed up to 6 Å on each side of the interface, and the same atoms of each slab alone, for up to three pairs of endings. The values are those of the pair with the highest work of separation less the cost of its two cuts, which is the potential's less what the bare slabs gain in DFT. Band edges are those of the unstrained bulk crystals in HSE06, plus any spin–orbit shift from r²SCAN in VASP, lined up by the atoms' potentials in each slab's middle, and followed to the interface along any field there.", "check_against_measurements": {"summary": "The barriers were compared with published measurements on 249 pairs, whatever face was measured and with a pair's two barriers related by its measured gap, and were 0.45 eV off for electrons and 0.53 for holes (root mean square), with the largest misses on wide gaps. Their differences between two substrates under one metal beat predicting none, though for electrons only narrowly without the gaps of over 5 eV, but those between two metals on one substrate didn't: they were 0.44 eV off against 0.38, though 70% of those measured at 0.2 eV or more had the right sign. The works were compared with those of 62 pairs, mostly from liquid drops on ceramics or glass and then raised by 28% (the median by which the solid metals' calculated surface energies exceed their liquids' measured surface tensions), and were 0.76 J/m² too high on average, most of all on nitrides, SiC and diamond, and their differences were worse than predicting none (1.04 against 0.54 J/m²). The dipole is unchecked. Where two metals' barriers were calculated to differ by 0.65 eV or more, the measured difference was typically a third of that, so a ranking of metals is the calculation's, and may not hold in real contacts. The 25 electron barriers that were calculated at 0.6 eV or less, with 1.5 eV or more for holes, were 0.5 eV too low on average. About a fifth of the library was added after this comparison: most of its magnets, ordered alloys and semimetals, every crystal of over 24 atoms, and those with Pr, Nd or a noble gas. Eleven electron barriers with those metals, seven of them Cr's, were then 0.77 eV off, or 0.43 without Cr on BN, which was 2.2 eV too low. Three more were stopped unfinished.", "properties": {"electron barrier": {"bar": "missed, with an error in a change of substrate of 0.63 eV, against a bar of 0.40 and 1.31 for predicting no change", "least_change_taken_as_resolved": "0.65 eV"}, "hole barrier": {"bar": "missed, with an error in a change of substrate of 0.80 eV, against a bar of 0.40 and 1.71 for predicting no change", "least_change_taken_as_resolved": "0.8 eV"}}, "failed": {"a barrier's change between two metals on one substrate": "an error of 0.44 eV, against a bar of 0.40 and 0.38 for predicting no change", "work of separation": "an error in a change of 1.04 J/m², against a bar of 0.45 and 0.54 for predicting no change"}}, "known_limit": "Against measurements of liquid metals on crystals with a gap, this method's works of separation did worse than predicting no change. They are those of ideal, clean faces, and can be many times the measured ones, above all on diamond, SiC and nitrides. Our DFT code often warns that a k-mesh, which is shifted off Γ, lacks the crystal's symmetry. For 107 bulk crystals with that warning, the HSE06 gaps were within 0.1 eV of VASP's. Its effect on the slabs is untested.", "warnings": ["The 4f electrons of Pr are held in the core, as for a trivalent atom, by pslibrary's PAW files with an added f projector that was set by agreement with VASP.", "Nothing tests how far the two crystals would react in time, or whether this interface could be grown. Other faces, endings or oxygen contents can give very different values."], "caution": "Some of these results are doubtful; see the notes after them.", "substrate": {"formula": "SiGe", "space_group": "F-43m", "lattice_lengths_A": [5.53, 5.53, 5.53], "face": "(110)", "cells_in_the_ending": 1, "outer_planes_before_relaxing": "SiGe, SiGe at 2.0 Å", "on_the_relaxed_bare_face": "each element's outermost atom lies at a depth of 0.0 Å for Ge and 0.8 Å for Si", "hse06_gap_eV": 1.01, "r2scan_rvv10_gap_without_spin_orbit_coupling_eV": 0.72, "spin_orbit_coupling_included": true, "bare_ionisation_energy_eV": 5.18, "bare_electron_affinity_eV": 4.17}, "film": {"formula": "PrHg", "space_group": "Pm-3m", "lattice_lengths_A": [3.825, 3.825, 3.825], "face": "(110)", "cells_in_the_ending": 1, "outer_planes_before_relaxing": "PrHg, PrHg at 2.7 Å", "on_the_relaxed_bare_face": "each element's outermost atom lies at a depth of 0.0 Å for Pr and 0.0 Å for Hg", "note": "The lattice lengths are the unstrained crystal's, and the bare levels the strained film's.", "bare_work_function_eV": 3.34}, "fit": "1 cell of PrHg(110) on 1 of SiGe(110), with [001] along [1-10], in 21.6 Å² and 36 atoms; the film is strained by +2.2% and +2.2% in the plane and −2.2% along its normal", "values": {"electron_barrier_eV": 0.68, "hole_barrier_eV": 0.33, "work_of_separation_J_per_m2": 2.46, "shortest_distance_across_A": 2.96, "interface_dipole_eV": -1.5}, "standard_errors": {}, "definitions": {"electron_barrier_eV": "The substrate's conduction edge less the Fermi level.", "hole_barrier_eV": "The Fermi level less the substrate's valence edge.", "work_of_separation_J_per_m2": "The energy to part the interface into two relaxed slabs, with the film still strained.", "shortest_distance_across_A": "The shortest distance between an atom of the substrate and one of the film.", "interface_dipole_eV": "How far joining raises the film's levels against the substrate's, from where a common vacuum level puts them."}, "search": ["the learned potential PET-MAD, with D3's dispersion, relaxed 32 placings, and has a work of separation of 2.43 J/m² for this one", "SiGe ends, before relaxing and in one cell of its face, in SiGe, SiGe at 2.0 Å", "PrHg ends, before relaxing and in one cell of its face, in PrHg, PrHg at 2.7 Å", "the far face of SiGe, away from the interface, is capped with hydrogen, which the count of atoms includes", "the potential has no spin, and was given La in place of Pr"], "other_endings": [], "bonding": "shortest distance across 2.96 Å (Hg–Si, the film's atom first); contacts within 1.17 times their covalent radii and 0.7 Å of both atoms' shortest: Pr–Si 9.2 per nm² at 3.05 Å, Pr–Ge 9.2 per nm² at 3.32–3.34 Å", "structure": {"cell_A": [[3.911, 0.0, 0.0], [0.0, 5.53, 0.0], [0.0, 0.0, 50.4]], "symbols": "Ge Si Ge Si Ge Si Ge Si Ge Si Ge Si Ge Si Ge Si Ge Si Ge Si Ge Si Ge Si H H Pr Hg Pr Hg Pr Hg Pr Hg Pr Hg", "substrate_atoms": 26, "positions_from_the_learned_potential_A": [[1.96, 2.75, 8.52], [0.01, 1.4, 8.5], [0.01, 0.0, 10.44], [1.96, 4.15, 10.44], [1.96, 2.77, 12.39], [0.0, 1.38, 12.39], [0.0, 0.0, 14.35], [1.96, 4.15, 14.35], [1.96, 2.77, 16.3], [0.0, 1.38, 16.3], [0.0, 5.53, 18.26], [1.96, 4.15, 18.26], [1.96, 2.77, 20.21], [0.0, 1.38, 20.21], [0.0, 0.0, 22.17], [1.96, 4.15, 22.17], [1.96, 2.77, 24.12], [0.0, 1.38, 24.12], [3.91, 0.01, 26.1], [1.95, 4.15, 26.07], [1.95, 2.77, 28.01], [3.9, 1.38, 28.08], [3.91, 0.11, 30.13], [1.95, 4.14, 29.99], [1.96, 3.64, 7.27], [0.01, 0.52, 7.3], [0.01, 2.89, 43.13], [1.96, 0.13, 43.07], [0.02, 0.14, 40.39], [1.97, 2.91, 40.52], [0.01, 2.91, 37.7], [1.97, 0.14, 37.7], [0.02, 0.15, 35.06], [1.97, 2.95, 34.89], [0.0, 2.88, 31.98], [1.97, 0.2, 32.53]], "relaxed_positions_A": [[1.96, 2.75, 8.52], [0.01, 1.4, 8.5], [0.01, 0.0, 10.44], [1.96, 4.15, 10.44], [1.96, 2.77, 12.39], [0.0, 1.38, 12.39], [0.0, 0.0, 14.35], [1.96, 4.15, 14.35], [1.96, 2.77, 16.3], [0.0, 1.38, 16.3], [0.0, 5.53, 18.26], [1.96, 4.15, 18.26], [1.96, 2.77, 20.21], [0.0, 1.38, 20.21], [0.0, 0.0, 22.17], [1.96, 4.15, 22.17], [1.96, 2.77, 24.12], [0.0, 1.38, 24.12], [3.91, -0.0, 26.1], [1.96, 4.14, 26.07], [1.96, 2.77, 28.04], [3.91, 1.38, 28.08], [3.91, 0.11, 30.15], [1.96, 4.12, 30.02], [1.96, 3.64, 7.27], [0.01, 0.52, 7.3], [0.0, 2.91, 42.95], [1.96, 0.14, 42.89], [0.01, 0.15, 40.21], [1.97, 2.92, 40.34], [0.01, 2.92, 37.52], [1.96, 0.15, 37.52], [0.01, 0.26, 34.94], [1.96, 3.05, 34.83], [0.0, 2.89, 32.01], [1.96, 0.26, 32.47]], "largest_force_eV_per_A": 0.027}, "notes_on_the_results": {"warnings": ["Alone, the slab of SiGe has states deep in its gap, as a face that isn't fully reconstructed does. Its bare levels, the dipole and the work may therefore be far from a real surface's, and so may the line-up where the crystals hardly bond."]}, "run_times": ["structure search with the learned potential PET-MAD and D3 (36 atoms): 93 s on 16 vCPUs (AMD EPYC).", "r²SCAN+rVV10 potentials and edges of a bulk crystal in our DFT code (2 atoms): 3 s on 16 vCPUs (AMD EPYC).", "HSE06 band edges of a bulk crystal in our DFT code (2 atoms): 4 s on 16 vCPUs (AMD EPYC).", "r²SCAN+rVV10 relaxation of a slab in our DFT code, 2 runs (26 to 36 atoms): 46 to 55 s each on 16 vCPUs (AMD EPYC).", "r²SCAN+rVV10 single point of a slab in our DFT code, 3 runs (10 to 36 atoms): 16 to 40 s each on 16 vCPUs (AMD EPYC, Intel Xeon).", "r²SCAN+rVV10 relaxation of a slab in our DFT code (10 atoms): 61 s on 16 vCPUs (AMD EPYC)."]}